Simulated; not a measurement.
{"material": "R-3c InBO₃(10-11) on R3m InGaZnO₄(11-20)", "family": "junctions of semiconductors and insulators", "design": {"substrate": "InGaZnO4", "film": "InBO3", "fit": 1}, "method": "One abrupt interface between two stoichiometric slabs in vacuum, at 0 K, with the film strained to the substrate. Indices are on the axes of each space group's standard setting. Each crystal was relaxed beforehand in r²SCAN+rVV10 in VASP. The learned potential PET-MAD ranked its faces and endings, and with D3 chose the arrangement, and but for magnetic metals and some other magnets set the film's thinning and inner displacements and each slab's far face, which DFT holds as they are. r²SCAN+rVV10 in our DFT code (PAW, 480 eV, dipole correction) relaxed up to 6 Å on each side of the interface, and the same atoms of each slab alone, for up to three pairs of endings. The values are those of the pair with the highest work of separation less the cost of its two cuts, which is the potential's less what the bare slabs gain in DFT. Band edges are those of the unstrained bulk crystals in HSE06, plus any spin–orbit shift from r²SCAN in VASP, lined up by the atoms' potentials in each slab's middle, and followed to the interface along any field there.", "check_against_measurements": {"summary": "The valence offsets were compared with published measurements on 103 pairs, whatever face was measured, and the conduction offsets on 40, many of them derived from measured gaps. They were 0.91 and 0.93 eV off (root mean square). Half of the valence offsets were within 0.38 eV, but 19 missed by over 1 eV, and the worst by 3.9 eV. Sorted afterwards, those with a face that is said to be made neutral by a partly filled plane, or with a warning of a field, did no better than predicting no change, and those with a gap of over 6 eV were about 1.2 eV off. The work and the dipole are unchecked. About a fifth of the library was added after this comparison: most of its magnets, ordered alloys and semimetals, every crystal of over 24 atoms, and those with Pr, Nd or a noble gas.", "properties": {"valence offset": {"bar": "missed, with a mean error in a change of 0.92 eV, against a bar of 0.35 and 1.76 for predicting no change", "least_change_taken_as_resolved": "0.95 eV"}, "conduction offset": {"bar": "missed, with a mean error in a change of 0.70 eV, against a bar of 0.35 and 1.42 for predicting no change", "least_change_taken_as_resolved": "0.95 eV"}}}, "known_limit": "Our DFT code often warns that a k-mesh, which is shifted off Γ, lacks the crystal's symmetry. For 107 bulk crystals with that warning, the HSE06 gaps were within 0.1 eV of VASP's. Its effect on the slabs is untested.", "warnings": ["InGaZnO₄ is a small ordered cell, which stands for a crystal whose mixed atoms are usually disordered. Its gap and band edges may differ from a random one's by a few tenths of an eV.", "Nothing tests how far the two crystals would react in time, or whether this interface could be grown. Other faces, endings or oxygen contents can give very different values."], "caution": "Some of these results are doubtful; see the notes after them.", "substrate": {"formula": "InGaZnO4", "space_group": "R3m", "lattice_lengths_A": [3.31, 3.31, 25.721], "face": "(11-20)", "cells_in_the_ending": 1, "outer_planes_before_relaxing": "InGaZnO₄, InGaZnO₄ at 1.7 Å", "on_the_relaxed_bare_face": "each element's outermost atom lies at a depth of 0.0 Å for O, 0.3 Å for In, 0.3 Å for Ga and 0.4 Å for Zn", "hse06_gap_eV": 2.99, "r2scan_rvv10_gap_without_spin_orbit_coupling_eV": 1.71, "spin_orbit_coupling_included": true, "bare_ionisation_energy_eV": 7.15, "bare_electron_affinity_eV": 4.16}, "film": {"formula": "InBO3", "space_group": "R-3c", "lattice_lengths_A": [4.84, 4.84, 15.442], "face": "(10-11)", "cells_in_the_ending": 2, "outer_planes_before_relaxing": "InO₂, B₂O₂ at 1.2 Å, In₂O₄ at 2.2 Å", "on_the_relaxed_bare_face": "each element's outermost atom lies at a depth of 0.0 Å for O, 0.4 Å for In and 1.0 Å for B", "note": "The lattice lengths are the unstrained crystal's, and the bare levels the strained film's.", "hse06_gap_eV": 4.76, "r2scan_rvv10_gap_without_spin_orbit_coupling_eV": 3.6, "spin_orbit_coupling_included": true, "bare_ionisation_energy_eV": 7.94, "bare_electron_affinity_eV": 3.18}, "fit": "4 cells of InBO₃(10-11) on 2 of InGaZnO₄(11-20), with [1-210] along [2-201], in 98.3 Å² and 334 atoms; the film is strained by −1.8% and −3.0% in the plane and +2.0% along its normal", "values": {"valence_offset_eV": -0.26, "conduction_offset_eV": 1.51, "work_of_separation_J_per_m2": 1.1, "shortest_distance_across_A": 1.98, "interface_dipole_eV": 0.53, "alignment": "straddling (type I), with the lower conduction edge in InGaZnO₄ and the higher valence edge in InGaZnO₄"}, "standard_errors": {}, "definitions": {"valence_offset_eV": "The film's valence edge less the substrate's.", "conduction_offset_eV": "The film's conduction edge less the substrate's.", "work_of_separation_J_per_m2": "The energy to part the interface into two relaxed slabs, with the film still strained.", "shortest_distance_across_A": "The shortest distance between an atom of the substrate and one of the film.", "interface_dipole_eV": "How far joining raises the film's levels against the substrate's, from where a common vacuum level puts them."}, "search": ["the learned potential PET-MAD, with D3's dispersion, relaxed 32 placings, and has a work of separation of 1.05 J/m² for this one", "InGaZnO₄ ends, before relaxing and in one cell of its face, in InGaZnO₄, InGaZnO₄ at 1.7 Å", "InBO₃(10-11) is made neutral by a partly filled outer plane, and ends, before relaxing and in 2 cells of its face, in InO₂, B₂O₂ at 1.2 Å, In₂O₄ at 2.2 Å"], "other_endings": [], "bonding": "shortest distance across 1.98 Å (O–In, the film's atom first); contacts within 1.17 times their covalent radii and 0.7 Å of both atoms' shortest: O–In 2.0 per nm² at 1.98–2.12 Å, O–Zn 2.0 per nm² at 2.01 Å, In–O 4.1 per nm² at 2.02–2.30 Å", "structure": {"cell_A": [[-3.822, 8.574, 0.0], [-11.466, 0.0, 0.0], [0.0, 0.0, 50.4]], "symbols": "Zn In Ga O O O O Zn In Ga O O O O Zn In Ga O O O O Zn In Ga O O O O Zn In Ga O O O O Zn In Ga O O O O Zn In Ga O O O O Zn In Ga O O O O Zn In Ga O O O O Zn In Ga O O O O Zn In Ga O O O O Zn In Ga O O O O Zn In Ga O O O O Zn In Ga O O O O Zn In Ga O O O O Zn In Ga O O O O Zn In Ga O O O O Zn In Ga O O O O Zn In Ga O O O O Zn In Ga O O O O Zn In Ga O O O O Zn In Ga O O O O O O In B O B O O O In In O O B O B O O O In In O O B O B O O O In In O O B O B O O O In In O O B O B O O O In In O O B O B O O O In In O O B O B O O O In In O O B O B O O O In In O O B O B O In O O O O In B O B O O O In In O O B O B O O O In In O O B O B O O O In In O O B O B O O O In In O O B O B O O O In In O O B O B O O O In In O O B O B O O O In In O O B O B O O O In In O O B O B O In O O", "substrate_atoms": 154, "positions_from_the_learned_potential_A": [[-11.1, 0.28, 7.02], [-3.8, 3.44, 6.9], [-13.57, 6.02, 6.92], [-3.95, 5.73, 6.79], [-13.36, 7.83, 6.68], [-13.31, 4.18, 6.65], [-11.15, 2.14, 6.76], [-6.64, 8.57, 8.3], [-12.4, 3.05, 8.32], [-10.54, 6.09, 8.4], [-12.43, 6.1, 8.46], [-10.44, 8.07, 8.28], [-4.85, 4.14, 8.63], [-2.82, 2.0, 8.32], [-15.27, 8.55, 10.07], [-3.82, 2.96, 10.07], [-13.38, 6.05, 10.08], [-3.82, 6.18, 10.06], [-13.33, 8.07, 10.01], [-1.95, 4.1, 10.04], [-11.49, 1.94, 10.05], [-2.87, 0.01, 11.7], [-12.42, 3.03, 11.7], [-10.51, 6.06, 11.7], [-12.42, 6.07, 11.7], [-10.51, 8.02, 11.7], [-4.78, 4.11, 11.7], [-2.87, 1.97, 11.7], [-11.47, 0.01, 13.36], [-3.82, 3.03, 13.36], [-13.38, 6.06, 13.36], [-3.82, 6.07, 13.36], [-13.38, 8.02, 13.36], [-1.91, 4.11, 13.36], [-11.47, 1.97, 13.36], [-2.87, 0.01, 15.01], [-12.42, 3.03, 15.01], [-10.51, 6.06, 15.01], [-12.42, 6.07, 15.01], [-10.51, 8.02, 15.01], [-4.78, 4.11, 15.01], [-2.87, 1.97, 15.01], [-11.47, 0.01, 16.67], [-3.82, 3.03, 16.67], [-13.38, 6.06, 16.67], [-3.82, 6.07, 16.67], [-13.38, 8.02, 16.67], [-1.91, 4.11, 16.67], [-11.47, 1.97, 16.67], [-2.87, 0.01, 18.32], [-12.42, 3.03, 18.32], [-10.51, 6.06, 18.32], [-12.42, 6.07, 18.32], [-10.51, 8.02, 18.32], [-4.78, 4.11, 18.32], [-2.87, 1.97, 18.32], [-3.83, 8.49, 20.04], [-3.85, 2.95, 19.97], [-13.38, 6.04, 20.04], [-3.82, 6.18, 19.98], [-13.33, 8.01, 20.02], [-1.95, 4.09, 19.98], [-11.47, 1.89, 19.91], [-6.68, 8.52, 21.79], [-12.39, 2.98, 21.51], [-10.63, 6.06, 21.63], [-12.53, 5.99, 21.8], [-10.53, 7.98, 21.7], [-4.87, 4.08, 21.45], [-2.83, 2.05, 21.79], [-11.46, 0.45, 23.38], [-4.0, 3.22, 23.25], [-13.52, 6.34, 23.49], [-3.57, 5.51, 23.02], [-13.34, 8.22, 23.35], [-12.62, 5.86, 25.01], [-11.37, 2.36, 23.18], [-5.37, 0.28, 7.02], [-9.53, 3.44, 6.9], [-7.84, 6.02, 6.92], [-9.68, 5.73, 6.79], [-7.63, 7.83, 6.68], [-7.58, 4.18, 6.65], [-5.42, 2.14, 6.76], [-12.37, 8.57, 8.3], [-6.66, 3.05, 8.32], [-4.81, 6.09, 8.4], [-6.7, 6.1, 8.46], [-4.71, 8.07, 8.28], [-10.59, 4.14, 8.63], [-8.55, 2.0, 8.32], [-9.53, 8.55, 10.07], [-9.55, 2.96, 10.07], [-7.65, 6.05, 10.08], [-9.55, 6.18, 10.06], [-7.6, 8.07, 10.01], [-7.68, 4.1, 10.04], [-5.75, 1.94, 10.05], [-8.6, 0.01, 11.7], [-6.69, 3.03, 11.7], [-4.78, 6.06, 11.7], [-6.69, 6.07, 11.7], [-4.78, 8.02, 11.7], [-10.51, 4.11, 11.7], [-8.6, 1.97, 11.7], [-5.73, 0.01, 13.36], [-9.55, 3.03, 13.36], [-7.64, 6.06, 13.36], [-9.55, 6.07, 13.36], [-7.64, 8.02, 13.36], [-7.64, 4.11, 13.36], [-5.73, 1.97, 13.36], [-8.6, 0.01, 15.01], [-6.69, 3.03, 15.01], [-4.78, 6.06, 15.01], [-6.69, 6.07, 15.01], [-4.78, 8.02, 15.01], [-10.51, 4.11, 15.01], [-8.6, 1.97, 15.01], [-5.73, 0.01, 16.67], [-9.55, 3.03, 16.67], [-7.64, 6.06, 16.67], [-9.55, 6.07, 16.67], [-7.64, 8.02, 16.67], [-7.64, 4.11, 16.67], [-5.73, 1.97, 16.67], [-8.6, 0.01, 18.32], [-6.69, 3.03, 18.32], [-4.78, 6.06, 18.32], [-6.69, 6.07, 18.32], [-4.78, 8.02, 18.32], [-10.51, 4.11, 18.32], [-8.6, 1.97, 18.32], [-9.54, 8.51, 20.0], [-9.54, 3.0, 19.9], [-7.62, 6.07, 19.95], [-9.54, 6.18, 19.98], [-7.59, 8.1, 20.03], [-7.66, 4.11, 19.96], [-5.76, 1.91, 19.92], [-8.56, 0.04, 21.63], [-6.68, 2.98, 21.63], [-4.72, 6.03, 21.67], [-6.61, 6.16, 21.54], [-4.68, 8.06, 21.9], [-10.6, 4.16, 21.31], [-8.61, 2.0, 21.61], [-5.68, 0.06, 23.33], [-9.52, 3.34, 23.01], [-7.84, 5.99, 23.04], [-9.79, 5.65, 23.29], [-7.77, 7.77, 23.31], [-7.57, 4.2, 23.18], [-5.64, 1.94, 23.12], [-7.7, 1.69, 43.75], [-6.37, 5.28, 43.31], [-7.61, 3.68, 43.33], [-8.1, 0.92, 42.7], [-11.53, 8.15, 42.76], [-3.26, 0.59, 42.65], [-6.4, 8.09, 43.03], [-6.73, 3.21, 41.48], [-14.25, 7.69, 41.72], [-10.6, 2.39, 41.48], [-4.77, 2.41, 41.54], [-8.76, 1.36, 41.57], [-4.92, 5.6, 41.48], [-7.29, 3.83, 40.41], [-5.93, 0.78, 40.57], [-14.85, 8.12, 40.6], [-11.64, 0.78, 40.6], [-12.03, 7.61, 39.61], [-4.43, 3.32, 39.62], [-7.76, 1.09, 39.51], [-1.99, 1.09, 39.55], [-7.36, 3.13, 39.25], [-3.44, 7.42, 39.39], [-10.15, 2.58, 38.45], [-9.62, 1.32, 38.49], [-4.42, 2.57, 38.46], [-3.87, 1.32, 38.5], [-6.77, 0.79, 37.58], [-1.04, 0.79, 37.58], [-14.47, 8.35, 37.44], [-6.83, 4.06, 37.44], [-12.62, 7.34, 37.3], [-4.98, 3.05, 37.3], [-7.31, 1.27, 36.4], [-7.87, 2.51, 36.41], [-1.57, 1.27, 36.4], [-4.05, 6.8, 36.41], [-10.21, 0.71, 35.51], [-4.48, 0.71, 35.51], [-9.71, 2.77, 35.37], [-5.89, 7.06, 35.37], [-7.29, 0.54, 35.24], [-1.56, 0.54, 35.24], [-14.02, 8.56, 34.34], [-13.45, 7.32, 34.33], [-6.38, 4.27, 34.34], [-5.81, 3.03, 34.33], [-8.71, 2.49, 33.45], [-4.89, 6.78, 33.45], [-1.12, 1.48, 33.31], [-6.86, 1.48, 33.31], [-10.74, 0.47, 33.17], [-5.0, 0.47, 33.17], [-9.24, 2.97, 32.28], [-11.72, 8.5, 32.28], [-5.42, 7.26, 32.28], [-5.99, 8.5, 32.28], [-14.06, 6.7, 31.38], [-6.42, 2.41, 31.38], [-9.74, 0.19, 31.25], [-5.91, 4.47, 31.25], [-9.23, 2.24, 31.11], [-5.41, 6.53, 31.11], [-12.14, 1.69, 30.22], [-11.57, 0.45, 30.21], [-6.44, 1.68, 30.23], [-5.85, 0.45, 30.2], [-12.59, 8.54, 29.35], [-4.93, 4.14, 29.34], [-4.98, 7.49, 29.17], [-8.86, 3.16, 29.18], [-3.11, 6.45, 29.03], [-7.03, 2.14, 29.08], [-9.29, 0.38, 28.16], [-9.84, 1.63, 28.02], [-5.51, 4.62, 28.17], [-4.08, 1.62, 28.05], [-4.45, 8.39, 27.29], [-10.21, 8.46, 27.26], [-11.83, 1.92, 27.08], [-5.99, 1.95, 27.2], [-12.99, 8.12, 27.08], [-5.72, 3.93, 27.05], [-3.86, 8.05, 26.1], [-3.57, 6.82, 25.66], [-8.56, 3.24, 26.1], [-7.81, 2.09, 25.97], [-8.82, 0.37, 25.21], [-11.06, 0.6, 25.35], [-10.64, 8.23, 24.92], [-9.61, 5.98, 43.75], [-4.46, 1.0, 43.31], [-9.52, 7.96, 43.33], [-10.01, 5.2, 42.7], [-9.62, 3.87, 42.76], [-5.17, 4.88, 42.65], [-4.49, 3.8, 43.03], [-8.64, 7.5, 41.48], [-12.34, 3.4, 41.72], [-12.51, 6.68, 41.48], [-6.68, 6.7, 41.54], [-10.67, 5.65, 41.57], [-3.0, 1.31, 41.48], [-9.2, 8.12, 40.41], [-7.85, 5.07, 40.57], [-12.94, 3.83, 40.6], [-13.55, 5.07, 40.6], [-10.12, 3.32, 39.61], [-6.34, 7.61, 39.62], [-9.67, 5.37, 39.51], [-3.9, 5.37, 39.55], [-9.27, 7.42, 39.25], [-1.53, 3.13, 39.39], [-12.06, 6.86, 38.45], [-11.53, 5.61, 38.49], [-6.33, 6.86, 38.46], [-5.78, 5.61, 38.5], [-8.68, 5.07, 37.58], [-2.95, 5.07, 37.58], [-12.56, 4.06, 37.44], [-8.74, 8.35, 37.44], [-10.71, 3.05, 37.3], [-6.89, 7.34, 37.3], [-9.22, 5.55, 36.4], [-9.78, 6.8, 36.41], [-3.48, 5.55, 36.4], [-2.14, 2.51, 36.41], [-12.12, 5.0, 35.51], [-6.39, 5.0, 35.51], [-11.62, 7.06, 35.37], [-3.98, 2.77, 35.37], [-9.2, 4.83, 35.24], [-3.47, 4.83, 35.24], [-12.11, 4.27, 34.34], [-11.54, 3.03, 34.33], [-8.29, 8.56, 34.34], [-7.72, 7.32, 34.33], [-10.62, 6.78, 33.45], [-2.97, 2.49, 33.45], [-3.03, 5.76, 33.31], [-8.77, 5.76, 33.31], [-12.65, 4.75, 33.17], [-6.91, 4.75, 33.17], [-11.16, 7.26, 32.28], [-9.81, 4.21, 32.28], [-3.51, 2.97, 32.28], [-4.08, 4.21, 32.28], [-12.15, 2.41, 31.38], [-8.33, 6.7, 31.38], [-11.65, 4.47, 31.25], [-4.0, 0.19, 31.25], [-11.14, 6.53, 31.11], [-3.5, 2.24, 31.11], [-14.05, 5.97, 30.21], [-13.49, 4.72, 30.2], [-8.36, 5.95, 30.24], [-7.78, 4.72, 30.2], [-10.69, 4.2, 29.32], [-6.85, 8.48, 29.3], [-3.09, 3.15, 29.17], [-10.76, 7.49, 29.19], [-1.22, 2.17, 29.06], [-8.95, 6.41, 29.09], [-11.24, 4.7, 28.18], [-11.78, 5.95, 28.12], [-3.57, 0.33, 28.08], [-5.97, 5.92, 28.19], [-2.65, 4.0, 27.24], [-8.43, 4.09, 27.17], [-13.7, 6.01, 27.05], [-7.82, 6.15, 27.33], [-11.26, 3.98, 27.02], [-7.46, 8.14, 26.98], [-2.74, 3.24, 26.03], [-1.87, 2.25, 25.77], [-10.08, 7.77, 26.09], [-9.51, 6.51, 26.08], [-10.77, 5.1, 25.24], [-3.71, 3.61, 25.17], [-9.52, 3.42, 25.13]], "relaxed_positions_A": [[-11.1, 0.28, 7.02], [-3.8, 3.44, 6.9], [-13.57, 6.02, 6.92], [-3.95, 5.73, 6.79], [-13.36, 7.83, 6.68], [-13.31, 4.18, 6.65], [-11.15, 2.14, 6.76], [-6.64, 8.57, 8.3], [-12.4, 3.05, 8.32], [-10.54, 6.09, 8.4], [-12.43, 6.1, 8.46], [-10.44, 8.07, 8.28], [-4.85, 4.14, 8.63], [-2.82, 2.0, 8.32], [-15.27, 8.55, 10.07], [-3.82, 2.96, 10.07], [-13.38, 6.05, 10.08], [-3.82, 6.18, 10.06], [-13.33, 8.07, 10.01], [-1.95, 4.1, 10.04], [-11.49, 1.94, 10.05], [-2.87, 0.01, 11.7], [-12.42, 3.03, 11.7], [-10.51, 6.06, 11.7], [-12.42, 6.07, 11.7], [-10.51, 8.02, 11.7], [-4.78, 4.11, 11.7], [-2.87, 1.97, 11.7], [-11.47, 0.01, 13.36], [-3.82, 3.03, 13.36], [-13.38, 6.06, 13.36], [-3.82, 6.07, 13.36], [-13.38, 8.02, 13.36], [-1.91, 4.11, 13.36], [-11.47, 1.97, 13.36], [-2.87, 0.01, 15.01], [-12.42, 3.03, 15.01], [-10.51, 6.06, 15.01], [-12.42, 6.07, 15.01], [-10.51, 8.02, 15.01], [-4.78, 4.11, 15.01], [-2.87, 1.97, 15.01], [-11.47, 0.01, 16.67], [-3.82, 3.03, 16.67], [-13.38, 6.06, 16.67], [-3.82, 6.07, 16.67], [-13.38, 8.02, 16.67], [-1.91, 4.11, 16.67], [-11.47, 1.97, 16.67], [-2.87, 0.01, 18.32], [-12.42, 3.03, 18.32], [-10.51, 6.06, 18.32], [-12.42, 6.07, 18.32], [-10.51, 8.02, 18.32], [-4.78, 4.11, 18.32], [-2.87, 1.97, 18.32], [-3.83, 8.49, 20.04], [-3.85, 2.95, 19.97], [-13.38, 6.04, 20.04], [-3.83, 6.18, 19.98], [-13.33, 8.01, 20.02], [-1.95, 4.09, 19.98], [-11.47, 1.89, 19.92], [-6.68, 8.53, 21.8], [-12.4, 2.98, 21.52], [-10.62, 6.06, 21.63], [-12.53, 5.99, 21.79], [-10.53, 7.98, 21.69], [-4.87, 4.08, 21.46], [-2.83, 2.05, 21.79], [-11.46, 0.45, 23.37], [-3.99, 3.21, 23.25], [-13.5, 6.35, 23.46], [-3.55, 5.51, 23.02], [-13.33, 8.23, 23.35], [-12.63, 5.85, 25.0], [-11.37, 2.36, 23.18], [-5.37, 0.28, 7.02], [-9.53, 3.44, 6.9], [-7.84, 6.02, 6.92], [-9.68, 5.73, 6.79], [-7.63, 7.83, 6.68], [-7.58, 4.18, 6.65], [-5.42, 2.14, 6.76], [-12.37, 8.57, 8.3], [-6.66, 3.05, 8.32], [-4.81, 6.09, 8.4], [-6.7, 6.1, 8.46], [-4.71, 8.07, 8.28], [-10.59, 4.14, 8.63], [-8.55, 2.0, 8.32], [-9.53, 8.55, 10.07], [-9.55, 2.96, 10.07], [-7.65, 6.05, 10.08], [-9.55, 6.18, 10.06], [-7.6, 8.07, 10.01], [-7.68, 4.1, 10.04], [-5.75, 1.94, 10.05], [-8.6, 0.01, 11.7], [-6.69, 3.03, 11.7], [-4.78, 6.06, 11.7], [-6.69, 6.07, 11.7], [-4.78, 8.02, 11.7], [-10.51, 4.11, 11.7], [-8.6, 1.97, 11.7], [-5.73, 0.01, 13.36], [-9.55, 3.03, 13.36], [-7.64, 6.06, 13.36], [-9.55, 6.07, 13.36], [-7.64, 8.02, 13.36], [-7.64, 4.11, 13.36], [-5.73, 1.97, 13.36], [-8.6, 0.01, 15.01], [-6.69, 3.03, 15.01], [-4.78, 6.06, 15.01], [-6.69, 6.07, 15.01], [-4.78, 8.02, 15.01], [-10.51, 4.11, 15.01], [-8.6, 1.97, 15.01], [-5.73, 0.01, 16.67], [-9.55, 3.03, 16.67], [-7.64, 6.06, 16.67], [-9.55, 6.07, 16.67], [-7.64, 8.02, 16.67], [-7.64, 4.11, 16.67], [-5.73, 1.97, 16.67], [-8.6, 0.01, 18.32], [-6.69, 3.03, 18.32], [-4.78, 6.06, 18.32], [-6.69, 6.07, 18.32], [-4.78, 8.02, 18.32], [-10.51, 4.11, 18.32], [-8.6, 1.97, 18.32], [-9.53, 8.52, 20.0], [-9.54, 3.0, 19.9], [-7.62, 6.07, 19.96], [-9.53, 6.17, 19.98], [-7.58, 8.09, 20.03], [-7.66, 4.11, 19.97], [-5.76, 1.91, 19.92], [-8.56, 0.05, 21.62], [-6.68, 2.98, 21.63], [-4.71, 6.02, 21.68], [-6.61, 6.15, 21.55], [-4.68, 8.06, 21.9], [-10.6, 4.16, 21.32], [-8.61, 2.0, 21.62], [-5.68, 0.06, 23.31], [-9.52, 3.34, 23.01], [-7.83, 5.99, 23.06], [-9.79, 5.66, 23.29], [-7.77, 7.77, 23.31], [-7.56, 4.2, 23.21], [-5.63, 1.93, 23.11], [-7.7, 1.71, 43.73], [-6.37, 5.3, 43.29], [-7.61, 3.69, 43.31], [-8.09, 0.93, 42.68], [-11.53, 8.17, 42.74], [-3.26, 0.61, 42.63], [-6.4, 8.11, 43.01], [-6.73, 3.23, 41.46], [-14.25, 7.7, 41.7], [-10.6, 2.41, 41.46], [-4.77, 2.42, 41.52], [-8.75, 1.38, 41.55], [-4.91, 5.62, 41.46], [-7.29, 3.85, 40.39], [-5.93, 0.8, 40.55], [-14.85, 8.13, 40.58], [-11.63, 0.8, 40.58], [-12.03, 7.62, 39.59], [-4.43, 3.34, 39.6], [-7.75, 1.1, 39.48], [-1.99, 1.1, 39.53], [-7.36, 3.15, 39.23], [-3.44, 7.43, 39.37], [-10.15, 2.59, 38.43], [-9.62, 1.34, 38.47], [-4.42, 2.59, 38.44], [-3.87, 1.34, 38.47], [-6.77, 0.8, 37.55], [-1.03, 0.8, 37.55], [-14.47, 8.36, 37.41], [-6.83, 4.08, 37.41], [-12.62, 7.35, 37.28], [-4.97, 3.07, 37.28], [-7.3, 1.28, 36.38], [-7.87, 2.52, 36.39], [-1.57, 1.28, 36.38], [-4.05, 6.81, 36.39], [-10.21, 0.73, 35.48], [-4.47, 0.73, 35.48], [-9.71, 2.79, 35.35], [-5.88, 7.07, 35.35], [-7.29, 0.56, 35.22], [-1.56, 0.56, 35.22], [-14.02, 8.58, 34.32], [-13.45, 7.33, 34.31], [-6.37, 4.29, 34.32], [-5.81, 3.05, 34.31], [-8.7, 2.5, 33.43], [-4.88, 6.79, 33.43], [-1.12, 1.49, 33.29], [-6.85, 1.49, 33.29], [-10.73, 0.48, 33.15], [-5.0, 0.48, 33.15], [-9.24, 2.98, 32.26], [-11.72, 8.51, 32.26], [-5.42, 7.27, 32.26], [-5.99, 8.51, 32.26], [-14.06, 6.72, 31.36], [-6.41, 2.43, 31.36], [-9.73, 0.2, 31.22], [-5.91, 4.49, 31.22], [-9.23, 2.26, 31.09], [-5.41, 6.55, 31.09], [-12.14, 1.7, 30.19], [-11.57, 0.46, 30.19], [-6.43, 1.7, 30.21], [-5.85, 0.46, 30.19], [-12.58, 8.56, 29.33], [-4.93, 4.15, 29.32], [-4.97, 7.51, 29.16], [-8.86, 3.17, 29.16], [-3.12, 6.46, 29.01], [-7.02, 2.16, 29.05], [-9.29, 0.39, 28.14], [-9.84, 1.64, 28.0], [-5.52, 4.63, 28.16], [-4.08, 1.63, 28.03], [-4.47, 8.42, 27.29], [-10.21, 8.48, 27.24], [-11.83, 1.95, 27.05], [-5.98, 1.97, 27.18], [-13.0, 8.12, 27.06], [-5.74, 3.96, 27.03], [-3.89, 8.04, 26.11], [-3.63, 6.8, 25.7], [-8.56, 3.24, 26.09], [-7.8, 2.1, 25.96], [-8.83, 0.4, 25.2], [-11.07, 0.59, 25.34], [-10.66, 8.24, 24.91], [-9.61, 5.99, 43.73], [-4.46, 1.01, 43.29], [-9.52, 7.98, 43.31], [-10.01, 5.22, 42.68], [-9.62, 3.88, 42.74], [-5.17, 4.89, 42.63], [-4.49, 3.82, 43.01], [-8.64, 7.51, 41.46], [-12.34, 3.42, 41.7], [-12.51, 6.69, 41.46], [-6.68, 6.71, 41.52], [-10.66, 5.66, 41.55], [-3.0, 1.33, 41.46], [-9.2, 8.13, 40.39], [-7.84, 5.08, 40.55], [-12.94, 3.85, 40.58], [-13.54, 5.09, 40.58], [-10.12, 3.34, 39.59], [-6.34, 7.62, 39.6], [-9.66, 5.39, 39.48], [-3.9, 5.39, 39.53], [-9.27, 7.44, 39.23], [-1.53, 3.15, 39.37], [-12.06, 6.88, 38.43], [-11.53, 5.62, 38.47], [-6.33, 6.88, 38.44], [-5.78, 5.63, 38.47], [-8.68, 5.09, 37.55], [-2.94, 5.09, 37.55], [-12.56, 4.08, 37.41], [-8.74, 8.36, 37.41], [-10.71, 3.07, 37.28], [-6.88, 7.35, 37.28], [-9.21, 5.57, 36.38], [-9.78, 6.81, 36.39], [-3.48, 5.57, 36.38], [-2.14, 2.52, 36.39], [-12.12, 5.02, 35.48], [-6.39, 5.02, 35.48], [-11.62, 7.07, 35.35], [-3.97, 2.79, 35.35], [-9.2, 4.85, 35.22], [-3.47, 4.85, 35.22], [-12.11, 4.29, 34.32], [-11.54, 3.05, 34.31], [-8.29, 8.58, 34.32], [-7.72, 7.33, 34.31], [-10.62, 6.79, 33.43], [-2.97, 2.5, 33.43], [-3.03, 5.78, 33.29], [-8.76, 5.78, 33.29], [-12.64, 4.77, 33.15], [-6.91, 4.77, 33.15], [-11.15, 7.27, 32.26], [-9.81, 4.23, 32.26], [-3.51, 2.98, 32.26], [-4.08, 4.23, 32.26], [-12.15, 2.43, 31.36], [-8.32, 6.72, 31.36], [-11.64, 4.49, 31.22], [-4.0, 0.2, 31.22], [-11.14, 6.55, 31.09], [-3.5, 2.26, 31.09], [-14.05, 5.98, 30.18], [-13.49, 4.73, 30.19], [-8.35, 5.97, 30.22], [-7.78, 4.73, 30.18], [-10.68, 4.22, 29.31], [-6.85, 8.5, 29.28], [-3.09, 3.16, 29.15], [-10.75, 7.51, 29.17], [-1.22, 2.19, 29.03], [-8.94, 6.43, 29.06], [-11.24, 4.71, 28.17], [-11.78, 5.96, 28.11], [-3.57, 0.34, 28.06], [-5.98, 5.94, 28.19], [-2.66, 4.0, 27.22], [-8.44, 4.1, 27.15], [-13.7, 6.02, 27.03], [-7.81, 6.16, 27.29], [-11.26, 3.99, 27.01], [-7.45, 8.15, 26.96], [-2.77, 3.24, 26.01], [-1.86, 2.29, 25.71], [-10.09, 7.78, 26.07], [-9.51, 6.52, 26.06], [-10.77, 5.11, 25.24], [-3.8, 3.56, 25.19], [-9.54, 3.41, 25.13]], "largest_force_eV_per_A": 0.053}, "notes_on_the_results": {"warnings": ["InBO₃'s bare levels, and so the dipole, are those of its partly filled plane, and may be far from a real surface's. So may the line-up, where the crystals hardly bond.", "The joined cell has rearranged, moving an atom of O in InGaZnO₄ by 2.5 Å and an atom of O in InBO₃ by 2.0 Å, and another search could end elsewhere.", "The crystals have begun to react or mix, and the values include that. These atoms have lost at least half of their shortest bonds to their own crystal, and are bonded to the other: 1 O of InGaZnO₄ (from In to In).", "Alone, the slab of InBO₃ has rearranged, moving an atom of O by 2.1 Å, much as in the joined cell. Its bare levels are that slab's, and the work is measured against it."]}, "run_times": ["structure search with the learned potential PET-MAD and D3 (334 atoms): 2,084 s on 16 vCPUs (AMD EPYC).", "r²SCAN+rVV10 potentials and edges of a bulk crystal in our DFT code, 2 runs (7 to 10 atoms): 7 s each on 16 vCPUs (AMD EPYC, Intel Xeon).", "HSE06 band edges of a bulk crystal in our DFT code, 2 runs (7 to 10 atoms): 9 to 10 s each on 16 vCPUs (AMD EPYC, Intel Xeon).", "r²SCAN+rVV10 relaxation of a slab in our DFT code, 3 runs (154 to 334 atoms): 149 to 684 s each on 16 vCPUs (Intel Xeon).", "r²SCAN+rVV10 single point of a slab in our DFT code (334 atoms): 402 s on 60 vCPUs (Intel Xeon).", "r²SCAN+rVV10 single point of a slab in our DFT code, 2 runs (154 to 180 atoms): 126 to 149 s each on 16 vCPUs (Intel Xeon)."]}